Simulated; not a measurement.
{"series": "Local modes of Ag_Zn–Al_Zn in wurtzite ZnO, by charge", "what_changes": "the charge", "about": "These values are gathered from the members' own records, and the series may have further members that aren't given here. A pair of members is compared in the methods that have both. The methods disagree on it if two put it in opposite orders, each by more than any stated margin, and it's otherwise too close to tell if one is within that margin. Signs are counted likewise. A percentage is null where the mean size is within the margin. Agreement between methods doesn't show that they're right.", "quantities": [{"quantity": "the harmonic wavenumber of the highest local vibrational mode of the defect's light atoms and their neighbours, in cm⁻¹", "methods_and_checks": ["Plane-wave PAW DFT in VASP, by finite displacements, in cells of 64 to 224 sites. Each method relaxes the defect itself, on one fixed lattice. A mode counts as local only outside the host's phonon bands, so a defect with none may still vibrate faster than one whose mode lies in a gap between them. Another method's value is for the mode that is highest in r²SCAN, though it may not be that method's own highest. It's r²SCAN's value times their ratio, which may be from a smaller cell or fewer k-points. A small v is a vacancy. For modes of heavier atoms, r²SCAN passed a check against 45 measured lines in semiconductors, with none in an oxide. It found no mode for one. Its harmonic values of the rest were 2.0% off on average and 9% at worst, and its changes between defects in one host were 8% off, with the right sign in 269 of the 270 that were over 3%. HSE06 was about 2% off, and PBEsol and RPBE 3 to 4% too low."], "members": [{"member": "0", "note": "In r²SCAN it lies 32% above the host's phonon bands. The light atom with the largest share is Al (36%), which is nearest to O at 1.75 Å and O at 1.79 Å.", "r²SCAN": 771.0, "HSE06": 775.0, "PBEsol": 742.0, "RPBE": 769.0}, {"member": "+1", "note": "In r²SCAN it lies 29% above the host's phonon bands. The light atom with the largest share is Al (36%), which is nearest to O at 1.76 Å and O at 1.79 Å.", "r²SCAN": 751.0, "HSE06": 752.0, "PBEsol": 723.0, "RPBE": 747.0}], "agreement": {"margin": 10.0, "all methods": {"on_each_member's_sign": {"agree": 2, "disagree": 0}, "on_each_pair's_order": {"agree": 1, "disagree": 0}}, "HSE06 against r²SCAN": {"on_each_member's_sign": {"agree": 2, "disagree": 0}, "on_each_pair's_order": {"agree": 1, "disagree": 0}, "mean_difference": 2.5, "mean_absolute_difference_as_percent_of_the_mean_size": 0.3, "mean_absolute_difference_in_changes_between_members_as_percent_of_their_mean_size": 15.0}, "PBEsol against r²SCAN": {"on_each_member's_sign": {"agree": 2, "disagree": 0}, "on_each_pair's_order": {"agree": 1, "disagree": 0}, "mean_difference": -28.5, "mean_absolute_difference_as_percent_of_the_mean_size": 3.7, "mean_absolute_difference_in_changes_between_members_as_percent_of_their_mean_size": 5.0}, "RPBE against r²SCAN": {"on_each_member's_sign": {"agree": 2, "disagree": 0}, "on_each_pair's_order": {"agree": 1, "disagree": 0}, "mean_difference": -3.0, "mean_absolute_difference_as_percent_of_the_mean_size": 0.4, "mean_absolute_difference_in_changes_between_members_as_percent_of_their_mean_size": 10.0}}}]}